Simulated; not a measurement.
{"material": "amorphous Si₆₉Al₂₄Sc₇ oxynitride with 33% N", "family": "silicate, aluminate and oxynitride glasses", "design": {"Al": 24, "Mg": 0, "Sr": 0, "La": 0, "Y": 0, "Sc": 7, "Ta": 0, "Ti": 0, "nitrogen": 33}, "nominal_atomic_percent": {"Si": 26.71, "Al": 9.29, "Sc": 2.71, "O": 41.07, "N": 20.23}, "method": "One small cell of this glass, which a learned potential quenched from the melt. r²SCAN in the DFT code relaxed the atoms without spin, in a cell whose volume the potential had set, and HSE06 was run on the result. A gap lies between a cell's highest filled and lowest empty levels at Γ, so tail and defect states count. The formation energy is from the elements' crystals and O₂ and N₂ molecules, with no correction. The quench is many orders of magnitude faster than any real melt's, and the glass has no hydrogen or pores, so a deposited film may be denser or lighter. This composition may crystallise, unmix or lose nitrogen when it is really melted.", "check_against_measurements": "None of these values has been checked against measurements.", "atoms_in_the_cell": {"Al": 8, "N": 16, "O": 33, "Sc": 2, "Si": 21}, "shows_crystalline_order": false, "formation_energy_ev_per_atom": -2.31, "r2scan_gap_ev": 2.893, "hse06_gap_ev": 4.129, "relaxation": {"converged": true, "steps": 9, "energy_change_ev": -0.139, "largest_force_left_ev_per_angstrom": 0.009}, "structure_from_the_learned_potential": {"cubic_cell_side_angstrom": 9.976, "positions_angstrom": {"Al": [[1.55, 1.918, 3.069], [2.112, 0.487, 7.973], [8.292, 2.429, 3.362], [5.289, 5.219, 7.502], [6.428, 7.119, 5.312], [5.708, 8.11, 8.032], [9.4, 6.052, 5.22], [0.367, 5.755, 9.653]], "N": [[9.397, 9.373, 8.747], [1.202, 7.448, 2.494], [1.894, 6.856, 9.807], [2.373, 9.686, 9.582], [1.055, 9.801, 6.631], [4.505, 7.906, 9.47], [3.411, 5.343, 1.683], [7.289, 3.79, 3.958], [7.434, 0.743, 0.485], [6.765, 5.062, 8.683], [8.685, 6.259, 3.447], [2.723, 2.927, 2.113], [1.001, 4.205, 0.413], [7.556, 0.792, 3.335], [6.046, 1.591, 5.545], [3.47, 8.261, 1.893]], "O": [[2.63, 7.75, 7.255], [8.421, 3.747, 0.554], [6.452, 8.582, 1.908], [7.856, 6.258, 6.185], [6.009, 6.27, 3.788], [9.018, 8.865, 1.989], [9.928, 1.549, 0.355], [4.733, 3.519, 3.772], [9.359, 6.706, 0.782], [2.495, 3.988, 6.718], [1.437, 2.085, 8.19], [5.431, 6.863, 6.735], [5.364, 9.605, 7.28], [1.608, 2.412, 4.719], [3.387, 3.375, 9.346], [8.436, 0.052, 5.852], [8.741, 1.551, 7.882], [0.17, 4.516, 5.436], [6.454, 8.769, 4.856], [6.735, 5.369, 1.566], [0.487, 7.329, 5.615], [7.338, 7.655, 8.386], [5.954, 1.854, 8.425], [9.847, 2.69, 2.554], [5.934, 3.088, 0.626], [2.521, 4.824, 4.25], [9.408, 5.835, 8.218], [3.677, 1.618, 7.293], [2.599, 8.533, 4.692], [1.655, 0.21, 2.812], [5.489, 4.077, 6.225], [4.767, 0.583, 0.592], [3.824, 5.617, 8.329]], "Sc": [[0.649, 8.762, 0.227], [5.348, 7.068, 1.707]], "Si": [[7.248, 5.337, 3.205], [6.929, 4.33, 0.231], [8.774, 0.854, 9.37], [3.786, 9.256, 0.362], [3.173, 7.04, 8.639], [5.888, 3.254, 4.912], [1.637, 3.908, 5.314], [7.564, 9.733, 1.951], [9.457, 7.25, 2.302], [2.646, 3.902, 0.732], [7.879, 6.203, 7.938], [9.419, 0.146, 7.151], [7.087, 0.262, 4.923], [5.97, 1.547, 0.05], [3.423, 4.151, 3.072], [9.849, 3.073, 0.893], [2.741, 2.936, 7.899], [2.465, 6.795, 1.473], [2.235, 8.732, 3.132], [1.649, 8.323, 6.048], [5.313, 1.204, 7.081]]}}, "structure_relaxed_by_dft": {"cubic_cell_side_angstrom": 9.976, "positions_angstrom": {"Al": [[1.555, 1.886, 3.076], [2.058, 0.501, 7.98], [8.284, 2.436, 3.324], [5.283, 5.235, 7.509], [6.398, 7.13, 5.328], [5.735, 8.139, 8.045], [9.393, 6.044, 5.239], [0.368, 5.781, 9.644]], "N": [[9.498, 9.374, 8.767], [1.209, 7.431, 2.493], [1.895, 6.89, 9.812], [2.403, 9.728, 9.58], [1.049, 9.808, 6.602], [4.517, 7.913, 9.459], [3.404, 5.319, 1.676], [7.28, 3.781, 3.957], [7.459, 0.73, 0.485], [6.762, 5.103, 8.701], [8.682, 6.246, 3.461], [2.716, 2.909, 2.113], [1.007, 4.217, 0.39], [7.6, 0.77, 3.361], [6.057, 1.594, 5.555], [3.473, 8.261, 1.886]], "O": [[2.615, 7.742, 7.255], [8.409, 3.75, 0.574], [6.476, 8.573, 1.903], [7.842, 6.275, 6.192], [6.0, 6.255, 3.8], [9.037, 8.845, 1.995], [9.93, 1.579, 0.324], [4.704, 3.505, 3.796], [9.335, 6.655, 0.802], [2.493, 3.987, 6.7], [1.406, 2.103, 8.149], [5.42, 6.886, 6.765], [5.381, 9.632, 7.299], [1.584, 2.399, 4.719], [3.371, 3.363, 9.331], [8.384, 9.916, 5.894], [8.704, 1.497, 7.859], [0.149, 4.503, 5.453], [6.392, 8.77, 4.823], [6.716, 5.38, 1.577], [0.486, 7.331, 5.593], [7.372, 7.697, 8.372], [5.975, 1.875, 8.438], [9.85, 2.687, 2.536], [5.955, 3.084, 0.648], [2.475, 4.817, 4.225], [9.427, 5.847, 8.196], [3.682, 1.636, 7.296], [2.617, 8.538, 4.687], [1.616, 0.175, 2.768], [5.505, 4.104, 6.22], [4.796, 0.584, 0.592], [3.808, 5.613, 8.332]], "Sc": [[0.716, 8.833, 0.276], [5.362, 7.09, 1.702]], "Si": [[7.246, 5.338, 3.212], [6.926, 4.345, 0.232], [8.798, 0.839, 9.355], [3.808, 9.267, 0.349], [3.175, 7.047, 8.632], [5.876, 3.246, 4.914], [1.618, 3.904, 5.311], [7.607, 9.725, 1.959], [9.462, 7.215, 2.304], [2.646, 3.889, 0.729], [7.895, 6.235, 7.945], [9.418, 0.111, 7.145], [7.07, 0.24, 4.944], [5.988, 1.549, 0.054], [3.403, 4.141, 3.081], [9.85, 3.095, 0.88], [2.721, 2.93, 7.887], [2.469, 6.786, 1.468], [2.234, 8.714, 3.13], [1.646, 8.324, 6.038], [5.311, 1.226, 7.101]]}}, "run_times": ["a learned potential's quench at 7 K/ps in LAMMPS, 4 melts to a run, 4 runs (398 to 403 atoms): 4,368 to 4,485 s each on 4 vCPUs (AMD EPYC).", "a learned potential's quench of 6 small cells in LAMMPS (80 atoms): 397 s on 4 vCPUs (AMD EPYC).", "r²SCAN relaxation, 6 runs (80 to 83 atoms): 21 to 39 s each on 16 vCPUs (AMD EPYC).", "r²SCAN single point, 6 runs (80 to 83 atoms): 6 to 11 s each on 16 vCPUs (AMD EPYC, Intel Xeon).", "HSE06 single point, 6 runs (80 to 83 atoms): 11 to 24 s each on 16 vCPUs (AMD EPYC)."]}